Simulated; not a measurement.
{"property": "structure and energy of a dislocation's core", "host": "InN", "host_structure": "wurtzite", "dislocation": "threading edge (a-type) dislocation", "burgers_vector": "1/3⟨11-20⟩, 3.55 Å long", "line": "[0001]", "glide_plane": "{1-100}", "form": "another bonding, which relaxed from the start 'open 10 ring' (rings as seen along the line)", "series": "The threading edge (a-type) dislocation by host and by form, and the dislocations of InN.", "cell": "A periodic cell of 340 atoms, 5.7 Å long along the line, has two straight dislocations of opposite sign. Each lies 19 Å from the nearest other, and the cell was strained to cancel its mean stress, except along the line.", "method": "Plane-wave PAW DFT, at 0 K, with no vibrations or spin–orbit coupling. Every run has a cutoff of 330 eV (the middle of its fade, and below the program's default for many elements) and Gaussian smearing of 0.01 eV. r²SCAN relaxed the structures, at its own lattice. The values in HSE06 and LAK are single points on those, scaled for LAK to its own volume. Each supercell's energy follows the DFT code's search for lower electronic states, magnetic ones included. Forces are under 0.005 eV/Å on a 1×1×2 k-mesh that is shifted by a quarter step. The final energies and bands are on Γ-centred meshes, of 1×1×8 in r²SCAN and LAK, and 1×1×4 in HSE06.", "search": "Classical potentials, fitted to other crystals of this sort or to this one, relaxed 2296 starts from elasticity, some after heating. DFT relaxed 4 of their low or well-known forms. The learned potential PET-MAD then relaxed 480 random leaps from the lowest, and DFT relaxed 3 of its other forms. Only neutral, stoichiometric cells of this period were tried.", "definition": "Energies are for each Å of one dislocation, as the mean of the two. The excess is over the same atoms in the perfect crystal, and depends on this cell. The core's energy is that less the array's anisotropic elastic energy, such that a lone dipole of width d along x has 2 E_core + 2 K ln(d/b). So it depends on the choice of b as the core's radius. The excess volume is the cell's over the crystal's for the same atoms, at the crystal's length along the line. Forms are compared by the core's energy, with r²SCAN's elastic energies in every method.", "known_errors": "This kind of calculation missed its check against measurements. Only 4 of 11 HSE06 level depths were within a factor of 1.5 (median error 61%), and those of partials in CdTe, ZnSe and GaN, which charge each other in these cells, were 680–850% too deep. r²SCAN matched 9 of 11 imaged forms, no better than guessing, missing AlN's edge and GaN's mixed core. Two spacings in CdTe were 1% and 11% too wide. Energies and bond lengths are unchecked. For the lowest forms of 12 partials and Lomer dislocations, a cell with 1.8 times the atoms changed the core's energy by 0.005 eV/Å (2%) on average, and the array's HSE06 gap by 0.05 eV (5%). Split and metallic cores can change several times as much. In 19 random cases, twice as many leaps from another seed found a lower form twice, by up to 0.015 eV/Å (4%), and once missed the first search's, by 0.07 eV/Å (12%). In 58 tests of r²SCAN, PBEsol and RPBE on small cells, these settings gave forces within 0.5% of those at 600 eV with the default cores.", "doubts": ["Some of these results are doubtful; see the notes after them."], "excess_energy_eV_per_ang": {"r²SCAN": 1.701, "HSE06": 1.785, "LAK": 1.733}, "agreement": "They span 0.084 eV/Å, or 5% of their mean size.", "in_r²SCAN": {"core_energy_eV_per_ang": 0.798, "elastic_energy_eV_per_ang": 0.903, "prefactor_K_eV_per_ang": 0.529, "excess_volume_ang3_per_ang": 2.9, "crystal": {"lattice_ang": {"a": 3.548, "c": 5.722}, "stiffness_GPa": {"C11": 223, "C12": 110, "C13": 91, "C33": 228, "C44": 51}}}, "forms": {"energy_over_r²SCAN's_lowest_form_eV_per_ang": {"a bonding that the learned potential proposed": {"r²SCAN": 0.0, "HSE06": 0.0, "LAK": 0.0}, "4 ring (rings as seen along the line)": {"r²SCAN": 0.014, "HSE06": 0.066, "LAK": 0.025}, "5/7 ring (rings as seen along the line)": {"r²SCAN": 0.012, "HSE06": 0.004, "LAK": 0.014}, "another bonding, which relaxed from the start 'open 10 ring' (rings as seen along the line)": {"r²SCAN": 0.094, "HSE06": 0.12, "LAK": 0.055}}, "agreement": "No method puts another form more than 0.005 eV/Å below r²SCAN's lowest.", "starts_that_gave_no_form_of_their_own": {"8 ring": "It became like the form: 4 ring (rings as seen along the line)."}}, "Kohn_Sham_levels": {"about": "In eV above the perfect crystal's valence edge, as the potential at the atoms farthest from the cores places it, and at the mesh's k-points. They include the shifts from the array's strain. Where has_gap is false, bands overlap or are partly filled. bands has up to four filled and four empty ones that reach into the gap (in a magnetic cell each is one spin's), each as its lowest and highest level, its filling, and at its end nearest mid-gap its shares within 2.3 bonds of each core (where an even spread gives 0.08).", "r²SCAN": {"crystal's_gap": 0.08, "highest_filled_level": 0.65, "lowest_empty_level": 0.64, "has_gap": false}, "HSE06": {"crystal's_gap": 0.68, "highest_filled_level": 0.79, "lowest_empty_level": 0.81, "has_gap": false, "sum_of_the_moments'_sizes_muB": 0.65, "bands": [[-0.29, 0.17, 1.0, 0.05, 0.05], [0.13, 0.21, 1.0, 0.17, 0.24], [0.51, 0.81, 0.76, 0.0, 0.94], [0.51, 1.92, 0.25, 0.1, 0.1], [0.74, 0.82, 0.74, 0.94, 0.0], [0.76, 1.91, 0.25, 0.45, 0.44]]}, "LAK": {"crystal's_gap": 0.23, "highest_filled_level": 0.73, "lowest_empty_level": 0.73, "has_gap": false, "sum_of_the_moments'_sizes_muB": 0.32}}, "structure_in_r²SCAN": {"about": "z is along the line, and y normal to {1-100}. The atoms nearest to a core are given as element, x, y and z in Å from its middle, and Löwdin charge in e (less the cell's mean). Atoms count as bonded within 1.2 times the crystal's bond, and like ones that share no unlike neighbour within 1.22 times their covalent radii's sum and 1.4 bonds (1.5 if both lack a neighbour).", "cell_ang": [[30.27, 0.0, 0.0], [1.7, 30.8, 0.0], [0.0, 0.0, 5.72]], "one of the two cores": {"period_ang": 5.72, "in_5.72_ang_of_line": {"rings_of_3_4_5_or_7_atoms": {"5": 1, "7": 4}, "atoms_without_their_four_usual_neighbours": {"In bonded to 1 In and 3 N": 2, "N bonded to 3 In": 2}}, "shortest_and_longest_bonds_ang": {"In–N": [2.03, 2.3], "In–In": [3.08, 3.08]}, "least_and_greatest_bond_angle_deg": [88, 130], "least_and_greatest_Voronoi_volume_percent_over_the_crystal's": [-7.8, 18.9], "atoms": ["N -1.47 -0.34 4.95 -0.86", "N 1.51 -0.32 4.92 -0.86", "In 1.54 -0.35 2.90 0.81", "In -1.55 -0.38 2.92 0.81", "In 1.58 -2.25 5.67 0.90", "N 1.57 -2.27 2.08 -0.89", "In -1.61 -2.28 5.67 0.90", "N -1.61 -2.30 2.08 -0.90", "In -2.68 1.14 5.70 0.89", "In 2.67 1.19 5.69 0.89", "N 2.70 1.21 2.13 -0.88", "N -2.72 1.17 2.14 -0.87", "In -0.01 -3.47 2.83 0.92", "N -0.01 -3.48 4.96 -0.91", "In -2.09 3.13 2.87 0.90", "In 2.07 3.17 2.87 0.90", "N -2.08 3.17 5.07 -0.87", "N 2.06 3.21 5.06 -0.87", "N -0.01 3.88 2.22 -0.86", "In -0.01 3.92 0.01 0.90"]}}, "notes_on_the_results": {"doubts": ["In r²SCAN this cell has little or no gap, so its energy and structure may depend on the few k-points along the line, and a hybrid's gap or moments there can be false.", "The DFT code warned of excitonic_instability in HSE06.", "The DFT code warned of unfinished_search in HSE06."]}, "run_times": ["r²SCAN relaxations of a clean dipole's atoms and cell, in the DFT code, 4 runs (340 atoms): 1,161 to 6,422 s each on 16 vCPUs (AMD EPYC).", "r²SCAN single point of a clean dipole, with a search for lower electronic states, in the DFT code (340 atoms): 118 s on one H200.", "HSE06 single point of a clean dipole, with a search for lower electronic states, in the DFT code (340 atoms): 2,542 s on one H100.", "LAK single point of a clean dipole, with a search for lower electronic states, in the DFT code (340 atoms): 138 s on one H200.", "a search for other forms of the cores, with the learned potential PET-MAD, 3 runs (340 atoms): 370 to 1,010 s each on 16 vCPUs (AMD EPYC, Intel Xeon).", "r²SCAN single point of the perfect supercell, with a search for lower electronic states, in the DFT code (360 atoms): 34 s on one H200.", "HSE06 single point of the perfect supercell, with a search for lower electronic states, in the DFT code (360 atoms): 48 s on one H200.", "LAK single point of the perfect supercell, with a search for lower electronic states, in the DFT code (360 atoms): 38 s on one H200."]}